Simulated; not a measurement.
{"formula": "FrCeZnTe3", "space_group": "Cmcm", "property": "band gap", "method": {"name": "HSE06, without phonons or spin–orbit coupling", "program": "dft", "known_error": "We have no test on such magnets, and in our tests on 44 magnetic insulators of 3d metals HSE06 missed the measured gap by 0.7 eV on average."}, "notes": ["Whether the gap is direct is judged in the zone of the magnetic cell, which is twice as large as the crystal's primitive cell and folds its bands.", "Spin–orbit coupling, which is left out, splits a partly filled f shell, and may change this gap markedly.", "The remaining notes are on the crystal's structure and ground state.", "Nearly all the compounds of Fr from which the hull is built are copies of like elements' compounds, so a missing competing phase is likelier than usual.", "r²SCAN leaves the 4f electron of trivalent Ce at the Fermi level, which can make an insulator a metal. A partly filled 4f shell has several states in r²SCAN, and a calculation can end in one that is up to 0.1 eV per atom above the lowest.", "r²SCAN+rVV10 can choose the wrong magnetic order, or give one to a crystal that really has none."], "caution": "The crystal's structure or ground state is in some doubt; see the notes after the results.", "values": {"band_gap_eV": 2.29, "gap_type": "direct", "least_direct_gap_eV": 2.29, "band_gap_with_spin_orbit_eV": null}, "structure": {"cell": {"a": 4.516, "b": 16.98, "c": 12.034}, "sites": [["Fr", "4c", 0, 0.2588, 0.25], ["Ce", "4a", 0, 0, 0], ["Zn", "4c", 0, 0.541, 0.25], ["Te", "4c", 0, 0.9447, 0.25], ["Te", "8f", 0, 0.3758, 0.5644]], "relaxed_in": "r²SCAN+rVV10", "starting_structure": "a guess, made by putting other elements into another crystal's structure, with its cell estimated from like compounds, by learned potentials and a fit to DFT's volumes"}, "ground_state": {"method": "r²SCAN+rVV10", "program": "dft", "energy_above_hull_meV_per_atom": 0, "band_gap_eV": 1.05, "band_gap_with_spin_orbit_eV": 1.0, "magnetic_order": "antiferromagnetic", "kind_of_order_is_decided_in_this_method": false}, "notes_on_the_results": {"notes": ["HSE06 with spin–orbit coupling isn't set up here for magnets. The change that the coupling makes in r²SCAN+rVV10 would leave a gap of 2.24 eV, but what it does to this partly filled shell there needn't hold in HSE06.", "The remaining notes are on the crystal's structure and ground state.", "The magnetic order is undecided, since the states that were compared may fill their orbitals differently."]}, "run_times": {"this_property": ["HSE06 single point with band energies (24 atoms, 4 k-points, bands at 3 k-points, spin-polarised): 18 min on 32 vCPUs (Intel Xeon)."]}}